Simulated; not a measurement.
{"reaction": "IrF6 + HCl → IrClF5 + HF", "what": "Protolysis in the gas: the Cl of HCl takes the place of F on Ir, and that leaves with its H.", "about": "One reaction of two uncharged molecules in the gas. The first is a precursor for atomic layer or chemical vapour deposition, a fragment of one or the product of its earlier exchanges, and the other a co-reactant, etchant, by-product or radical that it may meet. Such reactions run where doses overlap, and are only analogues of those on a surface. The reaction was listed by rule, so the same pair may react faster in another way, and its molecules may never have been made. Each is taken as a monomer, though some, such as BH3 and many of Al's, dimerise. Formulas show which atoms are joined, and no multiple bonds.", "method": {"program": "PySCF 2.15.1, in Gaussian basis sets with density fitting. Elements beyond Kr have scalar-relativistic core potentials, and lighter ones no relativity.", "search": "The learned potential OrbMol-v2 searched each molecule's shapes, conformers and spins. It sought the path from random guesses with the bonds half made, and by drawing the free molecules together, and followed each saddle down on both sides. Isomers of one complex are taken to interconvert freely.", "structures": "The lowest few forms of each molecule and the lowest path's saddles were relaxed in ωB97X-D3(BJ), in def2-TZVP with def2-SVP on C and H. So were that path's intermediates, and the reactants' complex and the deepest one where the potential binds them by over 34 kJ/mol, in one whole spin. That functional also gave the harmonic vibrations (by finite differences), the dipoles, the Mayer bond orders and the Hirshfeld charges, whose free atoms are spherical, spin-restricted Hartree–Fock ones.", "energies": "Single points on those structures in def2-TZVPD, with no counterpoise correction. ωB97M-V is the main method, and each molecule has the spin that is lowest in it. Open shells are unrestricted, and so is a singlet saddle, pair's complex or molecule with a partly filled d shell, where ωB97X-D3(BJ) finds that lower. Those states were tested for stability only in that functional, from which the others start. The d⁰ molecules of Cr, Ru and Os were tested too, unless a doubt says otherwise, but are taken as open shells only where all four functionals prefer that by 8 kJ/mol or more, since exact exchange favours it. Other singlet molecules are restricted and untested. r²SCAN has no exact exchange, and usually puts barriers too low. Spin–orbit coupling is left out, but for the levels of free O, OH and halogen atoms, which are from separate first-order PBE0 runs in our DFT code.", "CCSD(T)": "On restricted Hartree–Fock orbitals with a frozen core, in def2-TZVPP, plus MP2's change on going to def2-QZVPP. It isn't extrapolated to a complete basis. Transition metals' outer s and p shells, and the d shells of Ga to Br and In to I, are correlated in these valence bases with no counterpoise correction, which overbinds their saddles and complexes (by up to 26 kJ/mol, or 39%, in a few tests in MP2).", "thermal_terms": "Ideal gases at 1 bar, of rigid rotors with unscaled harmonic vibrations, each in one conformer. The entropy of modes under about 100 cm⁻¹ is damped by Grimme's formula. All the methods share these terms.", "rates": "Transition-state theory from the free reactants over each saddle, with Eckart's tunnelling. That is in series with their meeting, as hard spheres 5 Å across, and with the products' parting, by detailed balance with such a meeting (or for a single product, with its falling apart at kT/h). They're forward rates, in the limit of high pressure, with any complex in a steady state. An error of 10 kJ/mol changes one eightfold at 300 °C. The shared entropies' error can be tenfold too, and isn't in the spread."}, "known_errors": ["Against measurements on small molecules, ωB97M-V missed three of our five marks. Its reaction enthalpies are off by 7 kJ/mol on average (8%) in 27 cases with no transition metal, which passed, and by 20 (24%) in 14 with one, which missed. Its 16 rates of abstraction are off threefold on average, which passed. Its 12 other rates are off twentyfold, and their changes between like cases by 106%, which missed. The worst are its only two of transition metals: Ti(NMe2)4 with NH3 is ten million times too slow, for no known reason, and Fe(CO)4 with H2, which changes spin, 20,000 times too fast. Its 20 activation energies are off by 7 kJ/mol (42%), which missed. In that order CCSD(T), which lacks that Ti case, is off by 6%, 16%, elevenfold, eightfold and 21%. Four more cases have no calculated rate. Nearly all the rates are of silanes and germanes, and none is of Mo, W, Ru, Rh or Ir, nor of an exchange between centres, a silylation, an addition to an oxo or a transfer of O.", "In 47 random cases with a rate, most of them small, a separate search from other random starts gave one over ten times higher in 1 (2%), by 300,000 times, and over ten times lower in 2.", "DFT refines only the potential's lowest saddle for a stage, unless that fails. "], "molecules": {"IrF6": {"spin": "quartet", "reacting_bonds": ["Ir–F 1.83 Å, order 0.96"], "charges_e": ["Ir +0.87"], "dipole_D": 0.0, "symmetry_number": 24}, "HCl": {"spin": "singlet", "reacting_bonds": ["H–Cl 1.28 Å, order 0.99"], "dipole_D": 1.26, "symmetry_number": 1}, "IrClF5": {"spin": "quartet", "reacting_bonds": ["Ir–Cl 2.19 Å, order 1.17"], "charges_e": ["Ir +0.78"], "dipole_D": 1.96, "symmetry_number": 4}, "HF": {"spin": "singlet", "reacting_bonds": ["H–F 0.93 Å, order 0.97"], "dipole_D": 1.9, "symmetry_number": 1}}, "reaction_enthalpy_at_298_K_kJ_mol": {"ωB97M-V": -28.1, "PW6B95-D3(BJ)": -39.6, "PBE0-D3(BJ)": -39.0, "r²SCAN-D4": -30.8, "CCSD(T)": -39.9, "range": "11.8 kJ/mol, 33% of their mean size", "signs": "agree"}, "of_which_zero_point_kJ_mol": 3.2, "reaction_entropy_at_298_K_J_mol_K": 13.9, "ωB97M-V_reaction_free_energy_at_1_bar_kJ_mol": {"100 °C": -33.2, "200 °C": -34.6, "300 °C": -36.1, "400 °C": -37.6}, "paths": [{"whole_spin": "quartet", "tries": 192, "path": "The lowest found. A lower one may exist.", "stages": [{"no_saddle_in_DFT": "The potential has one between the reactants' complex and an intermediate. DFT converged no saddle from it.", "electronic_energy_of_the_potentials_saddle_over_the_free_reactants_kJ_mol": {"ωB97M-V": 26.9, "PW6B95-D3(BJ)": 20.4, "PBE0-D3(BJ)": 22.6, "r²SCAN-D4": 2.9, "range": "24.0 kJ/mol, 132% of their mean size", "signs": "agree"}}, {"saddle_between": "an intermediate that of the reacting bonds has only the old Ir–F and the new H–F and the products' complex, by descents in DFT", "imaginary_mode_cm-1": "144i", "enthalpy_over_the_free_reactants_at_298_K_kJ_mol": {"ωB97M-V": 98.0, "PW6B95-D3(BJ)": 113.8, "PBE0-D3(BJ)": 129.6, "r²SCAN-D4": 164.2, "CCSD(T)": 113.3, "range": "66.2 kJ/mol, 53% of their mean size", "signs": "agree"}, "of_which_zero_point_kJ_mol": 6.5, "entropy_at_298_K_J_mol_K": -97.0, "parting": ["Ir–F 2.57 Å, order 0.17", "H–Cl 3.72 Å, order 0.00"], "forming": ["Ir–Cl 2.96 Å, order 0.21", "H–F 0.95 Å, order 0.88"], "charge_on_the_first_reactants_atoms_e": -0.25, "spin_on_them": 2.08, "structure_Å": "Ir 0.00 0.00 0.00; F 1.39 -1.09 0.48; F 1.73 1.24 -1.43; F 0.19 -0.58 -1.81; F -0.24 0.51 1.81; F -1.29 -1.27 0.24; F -1.16 1.30 -0.54; Cl 1.53 2.18 1.30; H 1.42 0.63 -2.09"}], "lowest_complexes_found": [{"what": "an intermediate that of the reacting bonds has only the old Ir–F and the new H–F", "enthalpy_over_the_free_reactants_at_298_K_kJ_mol": {"ωB97M-V": 35.9, "PW6B95-D3(BJ)": 50.0, "PBE0-D3(BJ)": 57.7, "r²SCAN-D4": 82.0, "range": "46.1 kJ/mol, 82% of their mean size", "signs": "agree"}, "entropy_at_298_K_J_mol_K": -101.2, "parting": ["Ir–F 2.09 Å, order 0.37", "H–Cl 1.82 Å, order 0.28"], "forming": ["Ir–Cl 3.60 Å, order 0.03", "H–F 1.00 Å, order 0.72"], "other_bonds_between_the_two": ["F–Cl 2.38 Å, order 0.20"], "charge_on_the_first_reactants_atoms_e": -0.24, "spin_on_them": 2.15}]}], "rates": {"°C": [100, 200, 300, 400], "log10_rate_constant_cm3_per_molecule_and_s": {"ωB97M-V": [-25.3, -22.2, -20.3, -18.9], "PW6B95-D3(BJ)": [-27.5, -24.0, -21.7, -20.1], "PBE0-D3(BJ)": [-29.7, -25.7, -23.1, -21.3], "r²SCAN-D4": [-34.5, -29.6, -26.3, -24.0], "CCSD(T)": [-27.4, -23.9, -21.7, -20.0], "range": [9.2, 7.4, 6.0, 5.1]}, "ωB97M-V_log10_chance_per_collision": [-15.8, -12.9, -10.9, -9.6], "ωB97M-V_limited_at_300_°C_by": "a saddle", "ωB97M-V_tunnelling_factor_at_the_highest_saddle": [1.0, 1.0, 1.0, 1.0]}, "doubts": ["An open 5d shell has strong spin–orbit coupling, which is left out, and can move these energies by tens of kJ/mol.", "Some of these results are doubtful; see the notes after them."], "notes_on_the_results": {"doubts": ["A stage of the quartet path has no saddle in DFT, and its rate takes that stage to be no bottleneck."]}, "run_times": ["search over shapes, conformers and spins, with the learned potential OrbMol-v2, 4 runs (2 to 7 atoms): 10 to 34 s each on 4 vCPUs (AMD EPYC, Intel Xeon).", "ωB97X-D3(BJ) relaxations and vibrations, and single points in four functionals, in PySCF, 2 runs (7 atoms): 3,245 to 5,541 s each on 16 vCPUs (AMD EPYC).", "ωB97X-D3(BJ) relaxations and vibrations, and single points in four functionals, in PySCF, 2 runs (2 atoms): 8 to 10 s each on 4 vCPUs (AMD EPYC).", "search for a reaction's path, with the learned potential OrbMol-v2, 2 runs (9 atoms): 192 to 351 s each on 16 vCPUs (AMD EPYC).", "ωB97X-D3(BJ) saddle search and vibrations, and single points in four functionals, in PySCF, 2 runs (9 atoms): 3,176 to 5,391 s each on 8 vCPUs (AMD EPYC).", "ωB97X-D3(BJ) relaxation of a complex, its vibrations, and single points in four functionals, in PySCF (9 atoms): 1,996 s on 8 vCPUs (AMD EPYC).", "CCSD(T) in a triple-zeta basis, and MP2 in that and a quadruple-zeta one, in PySCF (9 atoms): 9,789 s on 32 vCPUs (AMD EPYC).", "CCSD(T) in a triple-zeta basis, and MP2 in that and a quadruple-zeta one, in PySCF, 2 runs (7 atoms): 3,029 to 5,488 s each on 16 vCPUs (AMD EPYC).", "CCSD(T) in a triple-zeta basis, and MP2 in that and a quadruple-zeta one, in PySCF, 2 runs (2 atoms): 4 s each on 4 vCPUs (AMD EPYC)."]}